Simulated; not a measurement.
{"material": "F-43m ZnTe(110) on I-42d AgAlSe₂(101)", "family": "junctions of semiconductors and insulators", "design": {"substrate": "AgAlSe2", "film": "ZnTe", "fit": 1}, "method": "One abrupt interface between two stoichiometric slabs in vacuum, at 0 K, with the film strained to the substrate. Indices are on the axes of each space group's standard setting. Each crystal was relaxed beforehand in r²SCAN+rVV10 in VASP. The learned potential PET-MAD ranked its faces and endings, and with D3 chose the arrangement, and but for magnetic metals and some other magnets set the film's thinning and inner displacements and each slab's far face, which DFT holds as they are. r²SCAN+rVV10 in our DFT code (PAW, 480 eV, dipole correction) relaxed up to 6 Å on each side of the interface, and the same atoms of each slab alone, for up to three pairs of endings. The values are those of the pair with the highest work of separation less the cost of its two cuts, which is the potential's less what the bare slabs gain in DFT. Band edges are those of the unstrained bulk crystals in HSE06, plus any spin–orbit shift from r²SCAN in VASP, lined up by the atoms' potentials in each slab's middle, and followed to the interface along any field there.", "check_against_measurements": {"summary": "The valence offsets were compared with published measurements on 103 pairs, whatever face was measured, and the conduction offsets on 40, many of them derived from measured gaps. They were 0.91 and 0.93 eV off (root mean square). Half of the valence offsets were within 0.38 eV, but 19 missed by over 1 eV, and the worst by 3.9 eV. Sorted afterwards, those with a face that is said to be made neutral by a partly filled plane, or with a warning of a field, did no better than predicting no change, and those with a gap of over 6 eV were about 1.2 eV off. The work and the dipole are unchecked. About a fifth of the library was added after this comparison: most of its magnets, ordered alloys and semimetals, every crystal of over 24 atoms, and those with Pr, Nd or a noble gas.", "properties": {"valence offset": {"bar": "missed, with a mean error in a change of 0.92 eV, against a bar of 0.35 and 1.76 for predicting no change", "least_change_taken_as_resolved": "0.95 eV"}, "conduction offset": {"bar": "missed, with a mean error in a change of 0.70 eV, against a bar of 0.35 and 1.42 for predicting no change", "least_change_taken_as_resolved": "0.95 eV"}}}, "known_limit": "Our DFT code often warns that a k-mesh, which is shifted off Γ, lacks the crystal's symmetry. For 107 bulk crystals with that warning, the HSE06 gaps were within 0.1 eV of VASP's. Its effect on the slabs is untested.", "warnings": ["Nothing tests how far the two crystals would react in time, or whether this interface could be grown. Other faces, endings or oxygen contents can give very different values."], "caution": "Some of these results are doubtful; see the notes after them.", "substrate": {"formula": "AgAlSe2", "space_group": "I-42d", "lattice_lengths_A": [5.976, 5.976, 10.875], "face": "(101)", "cells_in_the_ending": 1, "outer_planes_before_relaxing": "Ag, Se at 0.7 Å, Ag at 1.3 Å, Se at 2.2 Å", "on_the_relaxed_bare_face": "each element's outermost atom lies at a depth of 0.0 Å for Se, 0.6 Å for Ag and 2.1 Å for Al", "hse06_gap_eV": 2.31, "r2scan_rvv10_gap_without_spin_orbit_coupling_eV": 1.78, "spin_orbit_coupling_included": true, "bare_ionisation_energy_eV": 6.17, "bare_electron_affinity_eV": 3.86}, "film": {"formula": "ZnTe", "space_group": "F-43m", "lattice_lengths_A": [6.085, 6.085, 6.085], "face": "(110)", "cells_in_the_ending": 1, "outer_planes_before_relaxing": "ZnTe, ZnTe at 2.2 Å", "on_the_relaxed_bare_face": "each element's outermost atom lies at a depth of 0.0 Å for Te and 0.8 Å for Zn", "note": "The lattice lengths are the unstrained crystal's, and the bare levels the strained film's.", "hse06_gap_eV": 2.03, "r2scan_rvv10_gap_without_spin_orbit_coupling_eV": 1.83, "spin_orbit_coupling_included": true, "bare_ionisation_energy_eV": 5.34, "bare_electron_affinity_eV": 3.31}, "fit": "3 cells of ZnTe(110) on 2 of AgAlSe₂(101), with [001] along [010], in 74.2 Å² and 118 atoms; the film is strained by −1.8% and −3.9% in the plane and +2.0% along its normal", "values": {"valence_offset_eV": 0.45, "conduction_offset_eV": 0.18, "work_of_separation_J_per_m2": 0.26, "shortest_distance_across_A": 2.45, "interface_dipole_eV": -0.37, "alignment": "staggered (type II), with the lower conduction edge in AgAlSe₂ and the higher valence edge in ZnTe"}, "standard_errors": {"work_of_separation_J_per_m2": 0.01, "valence_offset_eV": 0.08, "conduction_offset_eV": 0.08, "interface_dipole_eV": 0.04, "shortest_distance_across_A": 0.02}, "definitions": {"valence_offset_eV": "The film's valence edge less the substrate's.", "conduction_offset_eV": "The film's conduction edge less the substrate's.", "work_of_separation_J_per_m2": "The energy to part the interface into two relaxed slabs, with the film still strained.", "shortest_distance_across_A": "The shortest distance between an atom of the substrate and one of the film.", "interface_dipole_eV": "How far joining raises the film's levels against the substrate's, from where a common vacuum level puts them.", "standard_errors": "Rough allowances for tied endings, a field in a slab, charge in r²SCAN's bands or a semimetal's gap on the k-mesh. They aren't statistical, and leave out the method's own error."}, "search": ["the learned potential PET-MAD, with D3's dispersion, relaxed 32 placings of 2 pairs of endings, and has a work of separation of 0.28 J/m² for this one", "AgAlSe₂ ends, before relaxing and in one cell of its face, in Ag, Se at 0.7 Å, Ag at 1.3 Å, Se at 2.2 Å", "ZnTe ends, before relaxing and in one cell of its face, in ZnTe, ZnTe at 2.2 Å"], "other_endings": ["in the same DFT with AgAlSe₂ ending in Se, Al at 0.5 Å, Se at 1.1 Å, Al at 1.8 Å, which ranks 0.02 J/m² behind: valence offset +0.61 eV, conduction offset +0.33 eV, dipole −0.45 eV and work of separation 0.24 J/m², with a bare ionisation energy of 6.39 eV for AgAlSe₂ and Zn–Se nearest across (its joined cell's furthest atom, of Se, moved 1.49 Å; less sure, for a rearranged joined cell)", "another pair of endings ties with the first, in this ranking or in the potential's alone, so its values could have come first"], "bonding": "shortest distance across 2.45 Å (Zn–Se, the film's atom first); contacts within 1.17 times their covalent radii and 0.7 Å of both atoms' shortest: Zn–Se 1.3 per nm² at 2.45 Å, Te–Ag 4.0 per nm² at 2.84–2.92 Å", "structure": {"cell_A": [[5.976, 0.0, 0.0], [0.0, 12.409, 0.0], [0.0, 0.0, 53.76]], "symbols": "Se Al Se Al Se Ag Se Ag Se Al Se Al Se Ag Se Ag Se Al Se Al Se Ag Se Ag Se Al Se Al Se Ag Se Ag Se Al Se Al Se Ag Se Ag Se Al Se Al Se Ag Se Ag Se Al Se Al Se Ag Se Ag Se Al Se Al Se Ag Se Ag Zn Te Zn Te Zn Te Zn Te Zn Te Zn Te Zn Te Zn Te Zn Te Zn Te Zn Te Zn Te Zn Te Zn Te Zn Te Zn Te Zn Te Zn Te Zn Te Zn Te Zn Te Zn Te Zn Te Zn Te Zn Te Zn Te Zn Te", "substrate_atoms": 64, "positions_from_the_learned_potential_A": [[1.58, 0.53, 7.04], [2.62, 2.25, 8.15], [1.66, 4.37, 7.86], [3.02, 6.14, 8.7], [4.63, 1.89, 9.29], [0.17, 3.98, 9.99], [4.26, 5.69, 10.72], [3.0, 1.4, 11.31], [1.49, 3.41, 12.21], [2.99, 5.21, 12.67], [4.7, 0.92, 13.33], [0.0, 2.83, 13.98], [4.48, 4.64, 14.45], [2.99, 0.45, 15.29], [1.28, 2.36, 15.95], [2.99, 4.27, 16.6], [4.48, 0.08, 17.45], [0.0, 1.89, 17.91], [4.7, 3.8, 18.57], [0.0, 5.71, 19.22], [1.49, 1.31, 19.68], [2.99, 3.33, 20.53], [1.28, 5.24, 21.18], [5.75, 1.1, 21.7], [4.45, 3.1, 22.72], [0.07, 4.83, 23.23], [1.67, 0.47, 23.45], [2.89, 2.32, 24.38], [1.59, 4.28, 25.03], [5.64, 0.37, 25.0], [3.66, 1.33, 26.33], [5.7, 2.96, 26.21], [4.57, 6.73, 7.04], [5.6, 8.46, 8.15], [4.64, 10.57, 7.86], [0.03, 12.35, 8.7], [1.64, 8.09, 9.29], [3.16, 10.18, 9.99], [1.27, 11.9, 10.72], [0.01, 7.61, 11.31], [4.48, 9.61, 12.21], [0.0, 11.42, 12.67], [1.71, 7.12, 13.33], [2.99, 9.04, 13.98], [1.49, 10.84, 14.45], [0.0, 6.65, 15.29], [4.26, 8.56, 15.95], [5.98, 10.47, 16.6], [1.49, 6.29, 17.45], [2.99, 8.09, 17.91], [1.71, 10.0, 18.57], [2.99, 11.91, 19.22], [4.48, 7.52, 19.68], [0.0, 9.53, 20.53], [4.26, 11.44, 21.18], [3.18, 7.01, 21.96], [1.53, 9.02, 22.62], [2.96, 10.87, 23.07], [4.79, 6.68, 24.09], [0.16, 8.66, 24.54], [4.53, 10.37, 24.78], [3.21, 6.69, 26.26], [1.53, 8.75, 26.52], [2.89, 11.04, 26.86], [0.09, 4.97, 45.94], [4.81, 7.04, 46.72], [3.59, 7.04, 44.4], [2.01, 4.97, 44.24], [0.56, 4.97, 42.06], [4.97, 7.03, 42.13], [3.57, 7.03, 39.91], [2.01, 4.96, 39.91], [0.58, 4.96, 37.71], [5.0, 7.03, 37.71], [3.57, 7.03, 35.52], [2.01, 4.96, 35.52], [0.53, 5.0, 33.39], [4.98, 7.08, 33.3], [3.59, 7.14, 31.06], [2.08, 5.04, 31.29], [0.22, 5.11, 29.59], [4.72, 6.97, 28.7], [0.09, 9.11, 45.94], [4.81, 11.18, 46.72], [3.59, 11.18, 44.4], [2.01, 9.11, 44.24], [0.56, 9.1, 42.06], [4.97, 11.17, 42.13], [3.57, 11.17, 39.91], [2.01, 9.1, 39.91], [0.58, 9.1, 37.71], [5.0, 11.17, 37.71], [3.57, 11.17, 35.52], [2.01, 9.1, 35.52], [0.62, 9.1, 33.28], [4.98, 11.14, 33.31], [3.58, 11.05, 31.08], [1.89, 9.08, 30.96], [0.4, 8.98, 28.69], [4.9, 11.13, 28.83], [0.09, 0.84, 45.94], [4.81, 2.9, 46.72], [3.59, 2.9, 44.4], [2.01, 0.84, 44.24], [0.56, 0.83, 42.06], [4.97, 2.9, 42.13], [3.57, 2.89, 39.91], [2.01, 0.83, 39.91], [0.58, 0.83, 37.71], [5.0, 2.89, 37.71], [3.57, 2.89, 35.52], [2.01, 0.83, 35.52], [0.57, 0.79, 33.35], [5.02, 2.89, 33.36], [3.53, 2.9, 31.22], [2.07, 0.77, 31.19], [0.18, 0.84, 29.47], [4.94, 3.01, 29.01]], "relaxed_positions_A": [[1.58, 0.53, 7.04], [2.62, 2.25, 8.15], [1.66, 4.37, 7.86], [3.02, 6.14, 8.7], [4.63, 1.89, 9.29], [0.17, 3.98, 9.99], [4.26, 5.69, 10.72], [3.0, 1.4, 11.31], [1.49, 3.41, 12.21], [2.99, 5.21, 12.67], [4.7, 0.92, 13.33], [0.0, 2.83, 13.98], [4.48, 4.64, 14.45], [2.99, 0.45, 15.29], [1.28, 2.36, 15.95], [2.99, 4.27, 16.6], [4.48, 0.08, 17.45], [0.0, 1.89, 17.91], [4.7, 3.8, 18.57], [0.0, 5.71, 19.22], [1.49, 1.31, 19.68], [2.99, 3.33, 20.53], [1.28, 5.24, 21.18], [5.73, 1.12, 21.68], [4.44, 3.11, 22.73], [0.06, 4.83, 23.23], [1.66, 0.48, 23.43], [2.87, 2.32, 24.39], [1.58, 4.28, 25.03], [5.68, 0.35, 25.04], [3.64, 1.32, 26.33], [5.73, 2.93, 26.21], [4.57, 6.73, 7.04], [5.6, 8.46, 8.15], [4.64, 10.57, 7.86], [0.03, 12.35, 8.7], [1.64, 8.09, 9.29], [3.16, 10.18, 9.99], [1.27, 11.9, 10.72], [0.01, 7.61, 11.31], [4.48, 9.61, 12.21], [0.0, 11.42, 12.67], [1.71, 7.12, 13.33], [2.99, 9.04, 13.98], [1.49, 10.84, 14.45], [0.0, 6.65, 15.29], [4.26, 8.56, 15.95], [5.98, 10.47, 16.6], [1.49, 6.29, 17.45], [2.99, 8.09, 17.91], [1.71, 10.0, 18.57], [2.99, 11.91, 19.22], [4.48, 7.52, 19.68], [0.0, 9.53, 20.53], [4.26, 11.44, 21.18], [3.19, 7.01, 21.96], [1.54, 9.02, 22.62], [2.96, 10.88, 23.08], [4.78, 6.69, 24.08], [0.16, 8.66, 24.54], [4.53, 10.38, 24.78], [3.24, 6.74, 26.26], [1.54, 8.77, 26.53], [2.87, 11.07, 26.84], [0.09, 4.97, 45.96], [4.8, 7.04, 46.74], [3.59, 7.04, 44.42], [2.01, 4.97, 44.27], [0.56, 4.97, 42.09], [4.96, 7.04, 42.15], [3.56, 7.03, 39.93], [2.01, 4.96, 39.93], [0.57, 4.96, 37.74], [4.99, 7.03, 37.74], [3.56, 7.03, 35.54], [2.01, 4.96, 35.54], [0.53, 5.0, 33.4], [4.97, 7.08, 33.32], [3.59, 7.15, 31.07], [2.09, 5.04, 31.32], [0.23, 5.1, 29.62], [4.73, 6.96, 28.72], [0.09, 9.11, 45.96], [4.8, 11.18, 46.74], [3.59, 11.18, 44.42], [2.01, 9.11, 44.27], [0.56, 9.1, 42.09], [4.96, 11.17, 42.15], [3.56, 11.17, 39.93], [2.01, 9.1, 39.93], [0.57, 9.1, 37.74], [4.99, 11.17, 37.74], [3.56, 11.17, 35.54], [2.01, 9.1, 35.54], [0.62, 9.11, 33.29], [4.97, 11.14, 33.33], [3.6, 11.04, 31.08], [1.88, 9.09, 30.97], [0.4, 8.98, 28.69], [4.89, 11.13, 28.82], [0.09, 0.84, 45.96], [4.8, 2.91, 46.74], [3.59, 2.9, 44.42], [2.01, 0.84, 44.27], [0.56, 0.83, 42.09], [4.96, 2.9, 42.15], [3.56, 2.9, 39.93], [2.01, 0.83, 39.93], [0.57, 0.83, 37.74], [4.99, 2.9, 37.74], [3.56, 2.9, 35.54], [2.01, 0.83, 35.54], [0.57, 0.79, 33.36], [5.01, 2.88, 33.38], [3.54, 2.9, 31.22], [2.07, 0.77, 31.2], [0.17, 0.84, 29.49], [4.94, 3.02, 29.02]], "largest_force_eV_per_A": 0.026}, "notes_on_the_results": {"warnings": ["The joined cell has rearranged, moving an atom of Ag in AgAlSe₂ by 1.3 Å, and another search could end elsewhere."]}, "run_times": ["structure search with the learned potential PET-MAD and D3 (118 atoms): 228 s on 16 vCPUs (AMD EPYC).", "r²SCAN+rVV10 potentials and edges of a bulk crystal in our DFT code, 2 runs (2 to 8 atoms): 4 to 6 s each on 16 vCPUs (AMD EPYC).", "HSE06 band edges of a bulk crystal in our DFT code, 2 runs (2 to 8 atoms): 9 to 26 s each on 16 vCPUs (AMD EPYC, Intel Xeon).", "r²SCAN+rVV10 relaxation of a slab in our DFT code, 5 runs (54 to 118 atoms): 38 to 379 s each on 16 vCPUs (AMD EPYC, Intel Xeon).", "r²SCAN+rVV10 single point of a slab in our DFT code, 5 runs (54 to 118 atoms): 41 to 185 s each on 16 vCPUs (AMD EPYC, Intel Xeon)."]}